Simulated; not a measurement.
{"material": "Pnma SrCO₃(001) on Pnna SnWO₄(100)", "family": "junctions of semiconductors and insulators", "design": {"substrate": "SnWO4", "film": "SrCO3", "fit": 1}, "method": "One abrupt interface between two stoichiometric slabs in vacuum, at 0 K, with the film strained to the substrate. Indices are on the axes of each space group's standard setting. Each crystal was relaxed beforehand in r²SCAN+rVV10 in VASP. The learned potential PET-MAD ranked its faces and endings, and with D3 chose the arrangement, and but for magnetic metals and some other magnets set the film's thinning and inner displacements and each slab's far face, which DFT holds as they are. r²SCAN+rVV10 in our DFT code (PAW, 480 eV, dipole correction) relaxed up to 6 Å on each side of the interface, and the same atoms of each slab alone, for up to three pairs of endings. The values are those of the pair with the highest work of separation less the cost of its two cuts, which is the potential's less what the bare slabs gain in DFT. Band edges are those of the unstrained bulk crystals in HSE06, plus any spin–orbit shift from r²SCAN in VASP, lined up by the atoms' potentials in each slab's middle, and followed to the interface along any field there.", "check_against_measurements": {"summary": "The valence offsets were compared with published measurements on 103 pairs, whatever face was measured, and the conduction offsets on 40, many of them derived from measured gaps. They were 0.91 and 0.93 eV off (root mean square). Half of the valence offsets were within 0.38 eV, but 19 missed by over 1 eV, and the worst by 3.9 eV. Sorted afterwards, those with a face that is said to be made neutral by a partly filled plane, or with a warning of a field, did no better than predicting no change, and those with a gap of over 6 eV were about 1.2 eV off. The work and the dipole are unchecked. About a fifth of the library was added after this comparison: most of its magnets, ordered alloys and semimetals, every crystal of over 24 atoms, and those with Pr, Nd or a noble gas.", "properties": {"valence offset": {"bar": "missed, with a mean error in a change of 0.92 eV, against a bar of 0.35 and 1.76 for predicting no change", "least_change_taken_as_resolved": "0.95 eV"}, "conduction offset": {"bar": "missed, with a mean error in a change of 0.70 eV, against a bar of 0.35 and 1.42 for predicting no change", "least_change_taken_as_resolved": "0.95 eV"}}}, "warnings": ["Nothing tests how far the two crystals would react in time, or whether this interface could be grown. Other faces, endings or oxygen contents can give very different values."], "caution": "Some of these results are doubtful; see the notes after them.", "substrate": {"formula": "SnWO4", "space_group": "Pnna", "lattice_lengths_A": [5.564, 11.667, 4.98], "face": "(100)", "cells_in_the_ending": 1, "outer_planes_before_relaxing": "O₄, W at 0.3 Å, Sn₂ at 0.8 Å, WO₂ at 1.5 Å", "on_the_relaxed_bare_face": "each element's outermost atom lies at a depth of 0.0 Å for O, 0.6 Å for Sn and 1.2 Å for W", "hse06_gap_eV": 1.78, "r2scan_rvv10_gap_without_spin_orbit_coupling_eV": 1.25, "spin_orbit_coupling_included": true, "bare_ionisation_energy_eV": 6.29, "bare_electron_affinity_eV": 4.51}, "film": {"formula": "SrCO3", "space_group": "Pnma", "lattice_lengths_A": [5.914, 5.107, 8.407], "face": "(001)", "cells_in_the_ending": 1, "outer_planes_before_relaxing": "SrO, O₂ at 0.8 Å, C₂ at 1.4 Å, O₂ at 2.0 Å", "on_the_relaxed_bare_face": "each element's outermost atom lies at a depth of 0.0 Å for O, 0.1 Å for Sr and 1.3 Å for C", "note": "The lattice lengths are the unstrained crystal's, and the bare levels the strained film's.", "hse06_gap_eV": 6.4, "r2scan_rvv10_gap_without_spin_orbit_coupling_eV": 5.05, "spin_orbit_coupling_included": true, "bare_ionisation_energy_eV": 5.6, "bare_electron_affinity_eV": -0.8}, "fit": "2 cells of SrCO₃(001) on 1 of SnWO₄(100), with [010] along [001], in 58.1 Å² and 196 atoms; the film is strained by −1.4% and −2.5% in the plane and +1.9% along its normal", "values": {"valence_offset_eV": -1.51, "conduction_offset_eV": 3.12, "work_of_separation_J_per_m2": 0.57, "shortest_distance_across_A": 2.25, "interface_dipole_eV": -2.19, "alignment": "straddling (type I), with the lower conduction edge in SnWO₄ and the higher valence edge in SnWO₄"}, "standard_errors": {}, "definitions": {"valence_offset_eV": "The film's valence edge less the substrate's.", "conduction_offset_eV": "The film's conduction edge less the substrate's.", "work_of_separation_J_per_m2": "The energy to part the interface into two relaxed slabs, with the film still strained.", "shortest_distance_across_A": "The shortest distance between an atom of the substrate and one of the film.", "interface_dipole_eV": "How far joining raises the film's levels against the substrate's, from where a common vacuum level puts them."}, "search": ["the learned potential PET-MAD, with D3's dispersion, relaxed 32 placings, and has a work of separation of 0.59 J/m² for this one", "SnWO₄ ends, before relaxing and in one cell of its face, in O₄, W at 0.3 Å, Sn₂ at 0.8 Å, WO₂ at 1.5 Å", "SrCO₃ ends, before relaxing and in one cell of its face, in SrO, O₂ at 0.8 Å, C₂ at 1.4 Å, O₂ at 2.0 Å"], "other_endings": [], "bonding": "shortest distance across 2.25 Å (O–Sn, the film's atom first); contacts within 1.17 times their covalent radii and 0.7 Å of both atoms' shortest: O–Sn 1.7 per nm² at 2.25 Å, Sr–O 3.4 per nm² at 2.38–2.58 Å", "structure": {"cell_A": [[4.98, 0.0, 0.0], [0.0, 11.667, 0.0], [0.0, 0.0, 57.6]], "symbols": "O O O O W Sn Sn W O O O O O O O O W Sn Sn W O O O O O O O O W Sn Sn W O O O O O O O O W Sn Sn W O O O O O O O O W Sn Sn W O O O O O O O O W Sn Sn W O O O O O O O O W Sn Sn W O O O O O O O O W Sn Sn W O O O O Sr O O O C C O O O Sr Sr O O O C C O O O Sr Sr O O O C C O O O Sr Sr O O O C C O O O Sr Sr O O O C C O O O Sr Sr O O O C C O O O Sr Sr O O O C C O O O Sr Sr O O O C C O O O Sr Sr O O O C C O O O Sr Sr O O O C C O O O Sr", "substrate_atoms": 96, "positions_from_the_learned_potential_A": [[0.49, 1.61, 6.93], [2.01, 4.2, 6.93], [4.96, 8.18, 7.45], [2.47, 9.31, 7.4], [1.25, 2.91, 7.86], [4.01, 0.01, 8.03], [3.47, 5.82, 8.02], [1.24, 8.74, 8.48], [4.96, 3.7, 8.85], [2.51, 2.12, 8.86], [0.52, 10.53, 8.94], [1.98, 6.97, 8.93], [4.59, 1.29, 9.91], [2.89, 4.54, 9.92], [0.02, 8.2, 10.26], [2.48, 9.29, 10.24], [3.74, 2.91, 10.42], [1.12, 11.55, 10.88], [1.38, 5.95, 10.88], [3.74, 8.75, 11.38], [4.97, 3.48, 11.58], [2.51, 2.35, 11.59], [4.47, 10.47, 11.75], [3.0, 7.03, 11.75], [0.49, 1.22, 12.87], [2.0, 4.62, 12.87], [4.98, 8.19, 13.02], [2.49, 9.31, 13.02], [1.24, 2.92, 13.21], [3.88, 0.0, 13.71], [3.59, 5.83, 13.71], [1.24, 8.75, 14.21], [4.98, 3.47, 14.4], [2.49, 2.36, 14.4], [0.49, 10.45, 14.55], [2.0, 7.05, 14.55], [4.49, 1.22, 15.65], [2.98, 4.62, 15.65], [0.0, 8.19, 15.8], [2.49, 9.31, 15.8], [3.73, 2.92, 15.99], [1.1, 0.0, 16.49], [1.39, 5.83, 16.49], [3.73, 8.75, 16.99], [0.0, 3.47, 17.18], [2.49, 2.36, 17.18], [4.49, 10.45, 17.33], [2.98, 7.05, 17.33], [0.49, 1.22, 18.43], [2.0, 4.62, 18.43], [4.98, 8.19, 18.58], [2.49, 9.31, 18.58], [1.24, 2.92, 18.78], [3.88, 0.0, 19.27], [3.59, 5.83, 19.27], [1.24, 8.75, 19.77], [4.98, 3.47, 19.96], [2.49, 2.36, 19.96], [0.49, 10.45, 20.11], [2.0, 7.05, 20.11], [4.49, 1.22, 21.22], [2.98, 4.62, 21.22], [0.0, 8.19, 21.36], [2.49, 9.31, 21.36], [3.73, 2.92, 21.56], [1.1, 0.0, 22.05], [1.39, 5.83, 22.05], [3.73, 8.75, 22.55], [0.0, 3.47, 22.75], [2.49, 2.36, 22.75], [4.49, 10.45, 22.89], [2.98, 7.05, 22.89], [0.5, 1.24, 24.06], [1.94, 4.66, 24.01], [0.17, 8.07, 24.02], [2.61, 9.27, 24.22], [1.23, 2.94, 24.39], [3.9, 0.08, 24.98], [3.63, 5.78, 24.78], [1.25, 8.75, 25.28], [0.1, 3.45, 25.67], [2.59, 2.42, 25.45], [0.39, 10.27, 25.6], [2.21, 7.07, 25.88], [4.42, 1.24, 26.88], [3.07, 4.63, 26.83], [4.93, 7.82, 26.64], [2.34, 9.42, 26.99], [3.63, 2.83, 27.23], [0.73, 1.42, 29.35], [1.49, 5.81, 27.53], [3.62, 8.43, 27.73], [4.72, 3.29, 28.62], [2.25, 2.32, 28.23], [4.45, 9.49, 28.81], [2.99, 7.01, 28.63], [4.42, 1.62, 50.51], [1.93, 2.44, 50.67], [3.05, 11.38, 49.89], [0.81, 11.38, 49.89], [1.93, 2.6, 49.4], [1.93, 11.37, 49.28], [3.04, 2.64, 48.74], [0.82, 2.64, 48.74], [1.93, 11.33, 47.98], [4.42, 10.44, 47.86], [1.93, 1.73, 46.46], [4.42, 0.83, 46.36], [3.3, 9.55, 45.63], [0.55, 9.55, 45.63], [4.42, 0.79, 45.07], [4.42, 9.54, 44.98], [3.3, 0.81, 44.43], [0.55, 0.8, 44.43], [4.42, 9.57, 43.69], [1.93, 10.48, 43.59], [4.42, 1.68, 42.18], [1.93, 2.59, 42.08], [3.04, 11.36, 41.35], [0.81, 11.36, 41.35], [1.93, 2.62, 40.79], [1.93, 11.38, 40.7], [3.04, 2.61, 40.14], [0.81, 2.6, 40.14], [1.93, 11.34, 39.41], [4.42, 10.43, 39.31], [1.93, 1.73, 37.9], [4.42, 0.82, 37.8], [3.3, 9.55, 37.07], [0.55, 9.55, 37.07], [4.42, 0.79, 36.51], [4.42, 9.54, 36.42], [3.3, 0.81, 35.86], [0.55, 0.8, 35.86], [4.42, 9.58, 35.14], [1.93, 10.46, 35.06], [4.45, 1.73, 33.62], [1.88, 2.67, 33.26], [3.09, 11.43, 32.89], [0.88, 11.46, 32.82], [2.04, 2.65, 31.99], [2.01, 11.44, 32.2], [3.19, 2.66, 31.47], [0.96, 2.58, 31.25], [2.05, 11.35, 30.92], [4.47, 10.31, 31.06], [4.42, 7.45, 50.51], [1.93, 8.28, 50.67], [3.05, 5.55, 49.89], [0.81, 5.54, 49.89], [1.93, 8.43, 49.4], [1.93, 5.54, 49.28], [3.04, 8.47, 48.74], [0.82, 8.47, 48.74], [1.93, 5.5, 47.98], [4.42, 4.61, 47.86], [1.93, 7.56, 46.46], [4.42, 6.67, 46.36], [3.3, 3.72, 45.63], [0.55, 3.72, 45.63], [4.42, 6.62, 45.07], [4.42, 3.7, 44.98], [3.3, 6.64, 44.43], [0.55, 6.63, 44.43], [4.42, 3.74, 43.69], [1.93, 4.65, 43.59], [4.42, 7.51, 42.18], [1.93, 8.42, 42.08], [3.04, 5.53, 41.35], [0.81, 5.52, 41.35], [1.93, 8.46, 40.79], [1.93, 5.54, 40.7], [3.04, 8.44, 40.14], [0.81, 8.44, 40.14], [1.93, 5.5, 39.41], [4.42, 4.59, 39.31], [1.93, 7.56, 37.9], [4.42, 6.65, 37.8], [3.3, 3.72, 37.07], [0.55, 3.72, 37.07], [4.42, 6.62, 36.51], [4.42, 3.7, 36.42], [3.3, 6.64, 35.86], [0.55, 6.63, 35.86], [4.42, 3.74, 35.13], [1.92, 4.67, 34.99], [4.41, 7.48, 33.65], [1.92, 8.36, 33.63], [2.97, 5.55, 32.72], [0.75, 5.47, 32.73], [1.93, 8.42, 32.33], [1.86, 5.48, 32.07], [3.05, 8.48, 31.73], [0.82, 8.39, 31.7], [1.85, 5.36, 30.8], [4.35, 4.78, 30.7]], "relaxed_positions_A": [[0.49, 1.61, 6.93], [2.01, 4.2, 6.93], [4.96, 8.18, 7.45], [2.47, 9.31, 7.4], [1.25, 2.91, 7.86], [4.01, 0.01, 8.03], [3.47, 5.82, 8.02], [1.24, 8.74, 8.48], [4.96, 3.7, 8.85], [2.51, 2.12, 8.86], [0.52, 10.53, 8.94], [1.98, 6.97, 8.93], [4.59, 1.29, 9.91], [2.89, 4.54, 9.92], [0.02, 8.2, 10.26], [2.48, 9.29, 10.24], [3.74, 2.91, 10.42], [1.12, 11.55, 10.88], [1.38, 5.95, 10.88], [3.74, 8.75, 11.38], [4.97, 3.48, 11.58], [2.51, 2.35, 11.59], [4.47, 10.47, 11.75], [3.0, 7.03, 11.75], [0.49, 1.22, 12.87], [2.0, 4.62, 12.87], [4.98, 8.19, 13.02], [2.49, 9.31, 13.02], [1.24, 2.92, 13.21], [3.88, 0.0, 13.71], [3.59, 5.83, 13.71], [1.24, 8.75, 14.21], [4.98, 3.47, 14.4], [2.49, 2.36, 14.4], [0.49, 10.45, 14.55], [2.0, 7.05, 14.55], [4.49, 1.22, 15.65], [2.98, 4.62, 15.65], [0.0, 8.19, 15.8], [2.49, 9.31, 15.8], [3.73, 2.92, 15.99], [1.1, 0.0, 16.49], [1.39, 5.83, 16.49], [3.73, 8.75, 16.99], [0.0, 3.47, 17.18], [2.49, 2.36, 17.18], [4.49, 10.45, 17.33], [2.98, 7.05, 17.33], [0.49, 1.22, 18.43], [2.0, 4.62, 18.43], [4.98, 8.19, 18.58], [2.49, 9.31, 18.58], [1.24, 2.92, 18.78], [3.88, 0.0, 19.27], [3.59, 5.83, 19.27], [1.24, 8.75, 19.77], [4.98, 3.47, 19.96], [2.49, 2.36, 19.96], [0.49, 10.45, 20.11], [2.0, 7.05, 20.11], [4.49, 1.22, 21.22], [2.98, 4.62, 21.22], [0.0, 8.19, 21.36], [2.49, 9.31, 21.36], [3.73, 2.92, 21.56], [1.1, 0.0, 22.05], [1.39, 5.83, 22.05], [3.73, 8.75, 22.55], [0.0, 3.47, 22.75], [2.49, 2.36, 22.75], [4.49, 10.45, 22.89], [2.98, 7.05, 22.89], [0.49, 1.23, 24.05], [1.95, 4.66, 24.01], [0.18, 8.08, 24.01], [2.62, 9.26, 24.24], [1.24, 2.93, 24.37], [3.9, 0.06, 24.96], [3.64, 5.78, 24.77], [1.25, 8.75, 25.29], [0.11, 3.43, 25.67], [2.59, 2.41, 25.44], [0.4, 10.29, 25.58], [2.23, 7.07, 25.88], [4.41, 1.22, 26.87], [3.09, 4.64, 26.79], [4.94, 7.84, 26.64], [2.33, 9.41, 27.0], [3.65, 2.83, 27.18], [0.75, 1.46, 29.3], [1.5, 5.79, 27.5], [3.61, 8.41, 27.74], [4.71, 3.28, 28.62], [2.24, 2.36, 28.18], [4.43, 9.46, 28.84], [2.99, 6.97, 28.62], [4.43, 1.61, 50.5], [1.94, 2.44, 50.66], [3.06, 11.38, 49.88], [0.82, 11.37, 49.88], [1.94, 2.6, 49.39], [1.94, 11.37, 49.26], [3.05, 2.64, 48.73], [0.83, 2.64, 48.72], [1.94, 11.33, 47.96], [4.43, 10.44, 47.85], [1.94, 1.73, 46.45], [4.43, 0.83, 46.35], [3.31, 9.55, 45.62], [0.56, 9.55, 45.62], [4.43, 0.78, 45.06], [4.43, 9.53, 44.97], [3.31, 0.8, 44.42], [0.56, 0.8, 44.41], [4.43, 9.57, 43.68], [1.94, 10.48, 43.58], [4.43, 1.68, 42.17], [1.94, 2.59, 42.07], [3.05, 11.36, 41.34], [0.82, 11.36, 41.34], [1.94, 2.62, 40.78], [1.94, 11.37, 40.69], [3.05, 2.61, 40.13], [0.82, 2.6, 40.13], [1.94, 11.33, 39.4], [4.43, 10.42, 39.3], [1.94, 1.73, 37.89], [4.43, 0.82, 37.79], [3.31, 9.55, 37.05], [0.56, 9.55, 37.05], [4.43, 0.78, 36.5], [4.43, 9.53, 36.41], [3.31, 0.8, 35.85], [0.56, 0.8, 35.85], [4.43, 9.58, 35.12], [1.94, 10.46, 35.05], [4.46, 1.75, 33.59], [1.91, 2.67, 33.25], [3.11, 11.43, 32.89], [0.9, 11.46, 32.82], [2.05, 2.65, 31.97], [2.03, 11.42, 32.2], [3.2, 2.66, 31.44], [0.96, 2.58, 31.24], [2.06, 11.31, 30.92], [4.49, 10.32, 31.06], [4.43, 7.45, 50.5], [1.94, 8.27, 50.66], [3.06, 5.54, 49.88], [0.82, 5.54, 49.88], [1.94, 8.43, 49.39], [1.94, 5.54, 49.26], [3.05, 8.47, 48.73], [0.83, 8.47, 48.72], [1.94, 5.49, 47.96], [4.43, 4.61, 47.85], [1.94, 7.56, 46.45], [4.43, 6.66, 46.35], [3.31, 3.72, 45.62], [0.56, 3.71, 45.62], [4.43, 6.62, 45.06], [4.43, 3.7, 44.97], [3.31, 6.64, 44.42], [0.56, 6.63, 44.41], [4.43, 3.74, 43.68], [1.94, 4.65, 43.58], [4.43, 7.51, 42.17], [1.94, 8.42, 42.07], [3.05, 5.53, 41.34], [0.82, 5.52, 41.34], [1.94, 8.46, 40.78], [1.94, 5.54, 40.69], [3.05, 8.44, 40.13], [0.82, 8.44, 40.13], [1.94, 5.5, 39.4], [4.43, 4.59, 39.3], [1.94, 7.56, 37.89], [4.43, 6.65, 37.79], [3.31, 3.72, 37.05], [0.56, 3.71, 37.05], [4.43, 6.62, 36.5], [4.43, 3.7, 36.41], [3.31, 6.64, 35.85], [0.56, 6.63, 35.85], [4.43, 3.74, 35.12], [1.93, 4.67, 34.97], [4.42, 7.48, 33.64], [1.93, 8.36, 33.63], [2.96, 5.55, 32.71], [0.74, 5.47, 32.73], [1.95, 8.42, 32.32], [1.85, 5.49, 32.07], [3.07, 8.47, 31.72], [0.84, 8.39, 31.69], [1.84, 5.37, 30.8], [4.33, 4.81, 30.67]], "largest_force_eV_per_A": 0.036}, "notes_on_the_results": {"warnings": ["The joined cell has rearranged, moving an atom of Sn in SnWO₄ by 2.3 Å, and another search could end elsewhere.", "Alone, the slab of SnWO₄ has rearranged, moving an atom of Sn by 1.4 Å. Its bare levels are that slab's, and the work is measured against it."]}, "run_times": ["structure search with the learned potential PET-MAD and D3 (196 atoms): 718 s on 16 vCPUs (AMD EPYC).", "r²SCAN+rVV10 potentials and edges of a bulk crystal in our DFT code, 2 runs (20 to 24 atoms): 7 to 9 s each on 16 vCPUs (AMD EPYC).", "HSE06 band edges of a bulk crystal in our DFT code (24 atoms): 11 s on 60 vCPUs (AMD EPYC).", "HSE06 band edges of a bulk crystal in our DFT code (20 atoms): 9 s on 16 vCPUs (AMD EPYC).", "r²SCAN+rVV10 relaxation of a slab in our DFT code, 3 runs (96 to 196 atoms): 82 to 642 s each on 16 vCPUs (AMD EPYC, Intel Xeon).", "r²SCAN+rVV10 single point of a slab in our DFT code, 3 runs (96 to 196 atoms): 30 to 194 s each on 16 vCPUs (AMD EPYC, Intel Xeon)."]}